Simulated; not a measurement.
{"material": "Fd-3m LaMg₂(111) on P6₃mc GaN(10-10)", "family": "metals on semiconductors and insulators", "design": {"substrate": "GaN", "film": "LaMg2", "fit": 1}, "method": "One abrupt interface between two stoichiometric slabs in vacuum, at 0 K, with the film strained to the substrate. Each crystal was relaxed beforehand in r²SCAN+rVV10 in VASP. The learned potential PET-MAD ranked its faces and endings, and with D3 chose the arrangement, and but for a ferromagnet set the film's thinning and inner displacements and each slab's far face, which DFT holds as they are. r²SCAN+rVV10 in our DFT code (PAW, 480 eV, dipole correction) relaxed up to 6 Å on each side of the interface, and the same atoms of each slab alone, for up to three pairs of endings. The values are those of the pair with the highest work of separation less what its two cuts cost in the potential. Band edges are those of the unstrained bulk crystals in HSE06, plus any spin–orbit shift from r²SCAN in VASP, lined up by the atoms' potentials in each slab's middle, and followed to the interface along any field there.", "check_against_measurements": {"summary": "The barriers were compared with published measurements on 249 pairs, whatever face was measured and with a pair's two barriers related by its measured gap, and were 0.45 eV off for electrons and 0.53 for holes (root mean square), with the largest misses on wide gaps. Their differences between two substrates under one metal beat predicting none, though for electrons only narrowly without the gaps of over 5 eV, but those between two metals on one substrate didn't: they were 0.44 eV off against 0.38, though 70% of those measured at 0.2 eV or more had the right sign. The works were compared with those of 62 pairs, mostly from liquid drops on ceramics or glass and then raised by 28% (the median by which the solid metals' calculated surface energies exceed their liquids' measured surface tensions), and were 0.76 J/m² too high on average, most of all on nitrides, SiC and diamond, and their differences were worse than predicting none (1.04 against 0.54 J/m²). The dipole is unchecked. Where two metals' barriers were calculated to differ by 0.65 eV or more, the measured difference was typically a third of that, so a ranking of metals is the calculation's, and may not hold in real contacts. The 25 electron barriers that were calculated at 0.6 eV or less, with 1.5 eV or more for holes, were 0.5 eV too low on average. About a fifth of the library was added after this comparison: most of its magnets, ordered alloys and semimetals, every crystal of over 24 atoms, and those with Pr, Nd or a noble gas. Eleven electron barriers with those metals, seven of them Cr's, were then 0.77 eV off, or 0.43 without Cr on BN, which was 2.2 eV too low. Three more were stopped unfinished.", "properties": {"electron barrier": {"bar": "missed, with an error in a change of substrate of 0.63 eV, against a bar of 0.40 and 1.31 for predicting no change", "least_change_taken_as_resolved": "0.65 eV"}, "hole barrier": {"bar": "missed, with an error in a change of substrate of 0.80 eV, against a bar of 0.40 and 1.71 for predicting no change", "least_change_taken_as_resolved": "0.8 eV"}}, "failed": {"a barrier's change between two metals on one substrate": "an error of 0.44 eV, against a bar of 0.40 and 0.38 for predicting no change", "work of separation": "an error in a change of 1.04 J/m², against a bar of 0.45 and 0.54 for predicting no change"}}, "known_limit": "Against measurements of liquid metals on crystals with a gap, this method's works of separation did worse than predicting no change. They are those of ideal, clean faces, and can be many times the measured ones, above all on diamond, SiC and nitrides. Where a line on other endings gives only their values, their warnings weren't printed. Such an ending may have a field, charge in its bands, next to no gap or rearranged atoms, as about half of those in a test of junctions did.", "warnings": ["Nothing tests whether the two crystals would react, or whether this interface could be grown. Other faces, endings or oxygen contents can give very different values."], "substrate": {"formula": "GaN", "space_group": "P6_3mc", "lattice_lengths_A": [3.182, 3.182, 5.183], "face": "(10-10)", "cells_in_the_ending": 1, "outer_planes_before_relaxing": "GaN, GaN at 0.9 Å, GaN at 2.8 Å", "hse06_gap_eV": 3.2, "spin_orbit_coupling_included": true, "bare_ionisation_energy_eV": 6.54, "bare_electron_affinity_eV": 3.34}, "film": {"formula": "LaMg2", "space_group": "Fd-3m", "lattice_lengths_A": [8.759, 8.759, 8.759], "face": "(111)", "cells_in_the_ending": 1, "outer_planes_before_relaxing": "La, Mg at 0.6 Å, La at 1.3 Å", "bare_work_function_eV": 3.13}, "fit": "1 cell of LaMg₂(111) on 2 of GaN(10-10), with [1-10] along [1-21-3], in 33.0 Å² and 74 atoms; the film is strained by +2.8% and −3.4% in the plane and +0.4% along its normal", "values": {"electron_barrier_eV": 0.71, "hole_barrier_eV": 2.49, "work_of_separation_J_per_m2": 2.73, "shortest_distance_across_A": 2.64, "interface_dipole_eV": -0.91}, "standard_errors": {}, "definitions": {"electron_barrier_eV": "The substrate's conduction edge less the Fermi level.", "hole_barrier_eV": "The Fermi level less the substrate's valence edge.", "work_of_separation_J_per_m2": "The energy to part the interface into two relaxed slabs, with the film still strained.", "shortest_distance_across_A": "The shortest distance between an atom of the substrate and one of the film.", "interface_dipole_eV": "How far joining raises the film's levels against the substrate's, from where a common vacuum level puts them."}, "search": ["the learned potential PET-MAD, with D3's dispersion, relaxed 32 placings of 2 pairs of endings, and has a work of separation of 2.73 J/m² for this one", "GaN ends, before relaxing and in one cell of its face, in GaN, GaN at 0.9 Å, GaN at 2.8 Å", "LaMg₂ ends, before relaxing and in one cell of its face, in La, Mg at 0.6 Å, La at 1.3 Å"], "other_endings": ["in the same DFT with LaMg₂ ending in Mg₃, La at 1.9 Å, Mg at 2.5 Å, which ranks 0.52 J/m² behind: electron barrier 1.62 eV, hole barrier 1.57 eV, dipole −1.11 eV and work of separation 2.20 J/m²"], "bonding": "shortest distance across 2.64 Å (La–N, the film's atom first); contacts within 1.17 times their covalent radii and 0.7 Å of both atoms' shortest: La–N 15.2 per nm² at 2.64–3.00 Å, Mg–Ga 6.1 per nm² at 2.87 Å, La–Ga 18.2 per nm² at 2.89–3.33 Å", "structure": {"cell_A": [[3.182, 5.183, 0.0], [-3.182, 5.183, 0.0], [0.0, 0.0, 46.08]], "symbols": "Ga N Ga N Ga N Ga N Ga N Ga N Ga N Ga N Ga N Ga N Ga N Ga N Ga N Ga N Ga N Ga N Ga N Ga N Ga N Ga N Ga N Ga N Ga N Ga N Ga N Ga N Ga N Ga N Mg Mg Mg La Mg La Mg Mg Mg La Mg La Mg Mg Mg La Mg La", "substrate_atoms": 56, "positions_from_the_learned_potential_A": [[-0.0, 10.2, 7.2], [0.0, 8.41, 6.94], [1.59, 2.61, 7.74], [-1.59, 5.84, 7.82], [1.59, 5.16, 9.72], [1.59, 3.22, 9.66], [0.0, 2.61, 10.57], [-0.0, 0.65, 10.58], [-0.0, 10.37, 12.42], [-0.0, 8.41, 12.42], [-1.59, 7.77, 13.34], [-1.59, 5.82, 13.34], [1.59, 5.18, 15.18], [1.59, 3.23, 15.18], [0.0, 2.59, 16.09], [0.0, 0.64, 16.09], [-0.0, 10.37, 17.93], [-0.0, 8.41, 17.93], [-1.59, 7.77, 18.85], [-1.59, 5.82, 18.85], [1.61, 5.18, 20.67], [1.58, 3.23, 20.69], [0.0, 2.58, 21.62], [-0.0, 0.63, 21.64], [0.0, 10.32, 23.48], [-0.0, 8.37, 23.42], [-1.56, 7.75, 24.41], [-1.59, 5.77, 24.43], [-0.0, 5.01, 7.2], [0.0, 3.22, 6.94], [-1.59, 2.61, 7.74], [1.59, 5.84, 7.82], [-1.59, 5.16, 9.72], [-1.59, 3.22, 9.66], [0.0, 7.79, 10.57], [-0.0, 5.83, 10.58], [-0.0, 5.18, 12.42], [-0.0, 3.23, 12.42], [1.59, 7.77, 13.34], [1.59, 5.82, 13.34], [-1.59, 5.18, 15.18], [-1.59, 3.23, 15.18], [0.0, 7.77, 16.09], [0.0, 5.82, 16.09], [-0.0, 5.18, 17.93], [-0.0, 3.23, 17.93], [1.59, 7.77, 18.85], [1.59, 5.82, 18.85], [-1.6, 5.18, 20.67], [-1.58, 3.23, 20.69], [0.0, 7.79, 21.57], [0.0, 5.84, 21.55], [0.0, 5.22, 23.33], [0.0, 3.26, 23.48], [1.56, 7.75, 24.41], [1.59, 5.77, 24.43], [-0.01, 9.86, 39.12], [1.6, 7.27, 39.14], [-1.61, 7.27, 39.14], [-0.01, 4.7, 37.34], [-0.01, 1.2, 36.68], [-0.01, 8.06, 36.13], [0.0, 2.92, 34.19], [-1.59, 5.51, 34.2], [1.59, 5.51, 34.19], [0.0, 8.15, 32.28], [-0.01, 4.65, 31.66], [-0.01, 1.09, 31.04], [0.0, 6.33, 29.2], [1.58, 3.71, 29.2], [-1.59, 3.72, 29.2], [-0.01, 1.11, 26.66], [-0.01, 8.1, 26.8], [-0.0, 4.63, 26.14]], "relaxed_positions_A": [[-0.0, 10.2, 7.2], [0.0, 8.41, 6.94], [1.59, 2.61, 7.74], [-1.59, 5.84, 7.82], [1.59, 5.16, 9.72], [1.59, 3.22, 9.66], [0.0, 2.61, 10.57], [-0.0, 0.65, 10.58], [0.0, 10.37, 12.42], [0.0, 8.41, 12.42], [-1.59, 7.77, 13.34], [-1.59, 5.82, 13.34], [1.59, 5.18, 15.18], [1.59, 3.23, 15.18], [0.0, 2.59, 16.09], [0.0, 0.64, 16.09], [0.0, 10.37, 17.93], [0.0, 8.41, 17.93], [-1.59, 7.77, 18.85], [-1.59, 5.82, 18.85], [1.6, 5.18, 20.68], [1.58, 3.23, 20.69], [-0.0, 2.59, 21.64], [-0.0, 0.64, 21.63], [-0.0, 10.33, 23.47], [-0.0, 8.37, 23.41], [-1.55, 7.77, 24.44], [-1.59, 5.77, 24.43], [-0.0, 5.01, 7.2], [0.0, 3.22, 6.94], [-1.59, 2.61, 7.74], [1.59, 5.84, 7.82], [-1.59, 5.16, 9.72], [-1.59, 3.22, 9.66], [0.0, 7.79, 10.57], [-0.0, 5.83, 10.58], [0.0, 5.18, 12.42], [0.0, 3.23, 12.42], [1.59, 7.77, 13.34], [1.59, 5.82, 13.34], [-1.59, 5.18, 15.18], [-1.59, 3.23, 15.18], [0.0, 7.77, 16.09], [0.0, 5.82, 16.09], [0.0, 5.18, 17.93], [0.0, 3.23, 17.93], [1.59, 7.77, 18.85], [1.59, 5.82, 18.85], [-1.6, 5.18, 20.68], [-1.58, 3.23, 20.69], [-0.0, 7.78, 21.58], [-0.0, 5.84, 21.55], [-0.0, 5.24, 23.35], [-0.0, 3.27, 23.48], [1.54, 7.77, 24.45], [1.59, 5.77, 24.43], [-0.01, 9.73, 39.2], [1.6, 7.14, 39.22], [-1.61, 7.14, 39.22], [-0.01, 4.57, 37.41], [-0.01, 1.07, 36.75], [-0.01, 7.93, 36.21], [0.0, 2.79, 34.27], [-1.59, 5.38, 34.28], [1.59, 5.37, 34.27], [0.0, 8.02, 32.36], [-0.0, 4.51, 31.73], [-0.0, 1.02, 31.05], [-0.0, 6.27, 29.21], [1.56, 3.67, 29.22], [-1.57, 3.67, 29.22], [-0.0, 1.08, 26.6], [-0.0, 8.05, 26.85], [-0.0, 4.58, 26.17]], "largest_force_eV_per_A": 0.06}, "run_times": ["structure search with the learned potential PET-MAD and D3 (74 atoms): 196 s on 16 vCPUs (AMD EPYC).", "r²SCAN+rVV10 potentials and edges of a bulk crystal in our DFT code (4 atoms): 6 s on 16 vCPUs (Intel Xeon).", "HSE06 band edges of a bulk crystal in our DFT code (4 atoms): 9 s on 16 vCPUs (Intel Xeon).", "r²SCAN+rVV10 relaxation of a slab in our DFT code, 5 runs (18 to 74 atoms): 46 to 340 s each on 16 vCPUs (Intel Xeon).", "r²SCAN+rVV10 single point of a slab in our DFT code, 5 runs (18 to 74 atoms): 54 to 511 s each on 16 vCPUs (Intel Xeon)."]}